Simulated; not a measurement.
{"material": "Pmmn Cu₃Al(001) on P6₃/mmc AgCoO₂(0001)", "family": "metals on semiconductors and insulators", "design": {"substrate": "AgCoO2", "film": "Cu3Al", "fit": 1}, "method": "One abrupt interface between two stoichiometric slabs in vacuum, at 0 K, with the film strained to the substrate. Indices are on the axes of each space group's standard setting. Each crystal was relaxed beforehand in r²SCAN+rVV10 in VASP. The learned potential PET-MAD ranked its faces and endings, and with D3 chose the arrangement, and but for magnetic metals and some other magnets set the film's thinning and inner displacements and each slab's far face, which DFT holds as they are. r²SCAN+rVV10 in our DFT code (PAW, 480 eV, dipole correction) relaxed up to 6 Å on each side of the interface, and the same atoms of each slab alone, for up to three pairs of endings. The values are those of the pair with the highest work of separation less the cost of its two cuts, which is the potential's less what the bare slabs gain in DFT. Band edges are those of the unstrained bulk crystals in HSE06, plus any spin–orbit shift from r²SCAN in VASP, lined up by the atoms' potentials in each slab's middle, and followed to the interface along any field there.", "check_against_measurements": {"summary": "The barriers were compared with published measurements on 249 pairs, whatever face was measured and with a pair's two barriers related by its measured gap, and were 0.45 eV off for electrons and 0.53 for holes (root mean square), with the largest misses on wide gaps. Their differences between two substrates under one metal beat predicting none, though for electrons only narrowly without the gaps of over 5 eV, but those between two metals on one substrate didn't: they were 0.44 eV off against 0.38, though 70% of those measured at 0.2 eV or more had the right sign. The works were compared with those of 62 pairs, mostly from liquid drops on ceramics or glass and then raised by 28% (the median by which the solid metals' calculated surface energies exceed their liquids' measured surface tensions), and were 0.76 J/m² too high on average, most of all on nitrides, SiC and diamond, and their differences were worse than predicting none (1.04 against 0.54 J/m²). The dipole is unchecked. Where two metals' barriers were calculated to differ by 0.65 eV or more, the measured difference was typically a third of that, so a ranking of metals is the calculation's, and may not hold in real contacts. The 25 electron barriers that were calculated at 0.6 eV or less, with 1.5 eV or more for holes, were 0.5 eV too low on average. About a fifth of the library was added after this comparison: most of its magnets, ordered alloys and semimetals, every crystal of over 24 atoms, and those with Pr, Nd or a noble gas. Eleven electron barriers with those metals, seven of them Cr's, were then 0.77 eV off, or 0.43 without Cr on BN, which was 2.2 eV too low. Three more were stopped unfinished.", "properties": {"electron barrier": {"bar": "missed, with an error in a change of substrate of 0.63 eV, against a bar of 0.40 and 1.31 for predicting no change", "least_change_taken_as_resolved": "0.65 eV"}, "hole barrier": {"bar": "missed, with an error in a change of substrate of 0.80 eV, against a bar of 0.40 and 1.71 for predicting no change", "least_change_taken_as_resolved": "0.8 eV"}}, "failed": {"a barrier's change between two metals on one substrate": "an error of 0.44 eV, against a bar of 0.40 and 0.38 for predicting no change", "work of separation": "an error in a change of 1.04 J/m², against a bar of 0.45 and 0.54 for predicting no change"}}, "known_limit": "Against measurements of liquid metals on crystals with a gap, this method's works of separation did worse than predicting no change. They are those of ideal, clean faces, and can be many times the measured ones, above all on diamond, SiC and nitrides.", "warnings": ["Nothing tests how far the two crystals would react in time, or whether this interface could be grown. Other faces, endings or oxygen contents can give very different values."], "caution": "Some of these results are doubtful; see the notes after them.", "substrate": {"formula": "AgCoO2", "space_group": "P6_3/mmc", "lattice_lengths_A": [2.853, 2.853, 12.242], "face": "(0001)", "cells_in_the_ending": 2, "outer_planes_before_relaxing": "Ag, O₂ at 2.1 Å", "on_the_relaxed_bare_face": "each element's outermost atom lies at a depth of 0.0 Å for Ag, 1.7 Å for O and 2.7 Å for Co", "hse06_gap_eV": 2.8, "r2scan_rvv10_gap_without_spin_orbit_coupling_eV": 1.12, "spin_orbit_coupling_included": true, "bare_ionisation_energy_eV": 5.34, "bare_electron_affinity_eV": 2.55}, "film": {"formula": "Cu3Al", "space_group": "Pmmn", "lattice_lengths_A": [4.175, 5.096, 4.498], "face": "(001)", "cells_in_the_ending": 1, "outer_planes_before_relaxing": "CuAl, Cu₂ at 0.8 Å, Cu₂ at 2.2 Å", "on_the_relaxed_bare_face": "each element's outermost atom lies at a depth of 0.0 Å for Al and 0.0 Å for Cu", "note": "The lattice lengths are the unstrained crystal's, and the bare levels the strained film's.", "bare_work_function_eV": 4.53}, "fit": "2 cells of Cu₃Al(001) on 6 of AgCoO₂(0001), with [010] along [1-100], in 42.3 Å² and 144 atoms; the film is strained by +2.5% and −3.0% in the plane and +0.7% along its normal", "values": {"electron_barrier_eV": 1.51, "hole_barrier_eV": 1.29, "work_of_separation_J_per_m2": 2.45, "shortest_distance_across_A": 2.55, "interface_dipole_eV": 0.47}, "standard_errors": {"work_of_separation_J_per_m2": 0.03, "interface_dipole_eV": 0.13, "shortest_distance_across_A": 0.02}, "definitions": {"electron_barrier_eV": "The substrate's conduction edge less the Fermi level.", "hole_barrier_eV": "The Fermi level less the substrate's valence edge.", "work_of_separation_J_per_m2": "The energy to part the interface into two relaxed slabs, with the film still strained.", "shortest_distance_across_A": "The shortest distance between an atom of the substrate and one of the film.", "interface_dipole_eV": "How far joining raises the film's levels against the substrate's, from where a common vacuum level puts them.", "standard_errors": "Rough allowances for tied endings, a field in a slab, charge in r²SCAN's bands or a semimetal's gap on the k-mesh. They aren't statistical, and leave out the method's own error."}, "search": ["the learned potential PET-MAD, with D3's dispersion, relaxed 32 placings of 2 pairs of endings, and has a work of separation of 2.65 J/m² for this one", "AgCoO₂(0001) is made neutral by a partly filled outer plane, and ends, before relaxing and in 2 cells of its face, in Ag, O₂ at 2.1 Å", "Cu₃Al ends, before relaxing and in one cell of its face, in CuAl, Cu₂ at 0.8 Å, Cu₂ at 2.2 Å"], "other_endings": ["in the same DFT with Cu₃Al ending in Cu₂, CuAl at 0.8 Å, CuAl at 2.3 Å, which ranks 0.04 J/m² behind: electron barrier 1.50 eV, hole barrier 1.29 eV, dipole +0.74 eV and work of separation 2.38 J/m², with a bare work function of 4.79 eV for Cu₃Al and Cu–Ag nearest across (its joined cell's furthest atom, of Ag, moved 2.39 Å; less sure, for states deep in a bare slab's gap, a rearranged joined cell and a rearranged bare slab)", "another pair of endings ties with the first, in this ranking or in the potential's alone, so its values could have come first"], "bonding": "shortest distance across 2.55 Å (Al–Ag, the film's atom first); contacts within 1.17 times their covalent radii and 0.7 Å of both atoms' shortest: Al–Ag 9.5 per nm² at 2.55–2.68 Å, Cu–Ag 14.2 per nm² at 2.56–2.68 Å", "structure": {"cell_A": [[0.0, 4.941, 0.0], [-8.559, 0.0, 0.0], [0.0, 0.0, 50.4]], "symbols": "Ag O O Co Co O O Ag Ag O O Co Co O O Ag Ag O O Co Co O O Ag Ag O O Co Co O O Ag Ag O O Co Co O O Ag Ag O O Co Co O O Ag Ag O O Co Co O O Ag Ag O O Co Co O O Ag Ag O O Co Co O O Ag Ag O O Co Co O O Ag Ag O O Co Co O O Ag Ag O O Co Co O O Ag Al Cu Cu Cu Cu Cu Cu Al Al Cu Cu Cu Cu Cu Cu Al Al Cu Cu Cu Cu Cu Cu Al Al Cu Cu Cu Cu Cu Cu Al Al Cu Cu Cu Cu Cu Cu Al Al Cu Cu Cu Cu Cu Cu Al", "substrate_atoms": 96, "positions_from_the_learned_potential_A": [[-4.27, 0.67, 6.59], [-4.28, 4.15, 8.31], [-5.71, 1.62, 8.27], [-5.71, 0.0, 9.27], [-4.28, 2.48, 9.21], [-4.28, 0.84, 10.19], [-5.71, 3.28, 10.17], [-4.28, 0.82, 12.28], [-5.71, 3.29, 12.28], [-4.28, 0.82, 14.38], [-5.71, 3.29, 14.38], [-5.71, 0.0, 15.34], [-4.28, 2.47, 15.34], [-4.28, 4.12, 16.3], [-5.71, 1.65, 16.3], [-4.28, 4.12, 18.4], [-5.71, 1.65, 18.4], [-4.28, 4.12, 20.51], [-5.71, 1.65, 20.51], [-5.71, 0.0, 21.46], [-4.28, 2.47, 21.46], [-4.28, 0.82, 22.42], [-5.71, 3.29, 22.42], [-4.28, 0.82, 24.53], [-5.71, 3.29, 24.53], [-4.31, 0.84, 26.61], [-5.71, 3.31, 26.63], [-5.71, 0.01, 27.6], [-4.29, 2.48, 27.57], [-4.26, 4.12, 28.51], [-5.71, 1.68, 28.53], [-6.41, 2.9, 30.38], [-1.42, 0.67, 6.59], [-1.43, 4.15, 8.31], [-2.85, 1.62, 8.27], [-2.85, 0.0, 9.27], [-1.43, 2.48, 9.21], [-1.43, 0.84, 10.19], [-2.85, 3.28, 10.17], [-1.43, 0.82, 12.28], [-2.85, 3.29, 12.28], [-1.43, 0.82, 14.38], [-2.85, 3.29, 14.38], [-2.85, 0.0, 15.34], [-1.43, 2.47, 15.34], [-1.43, 4.12, 16.3], [-2.85, 1.65, 16.3], [-1.43, 4.12, 18.4], [-2.85, 1.65, 18.4], [-1.43, 4.12, 20.51], [-2.85, 1.65, 20.51], [-2.85, 0.0, 21.46], [-1.43, 2.47, 21.46], [-1.43, 0.82, 22.42], [-2.85, 3.29, 22.42], [-1.43, 0.82, 24.53], [-2.85, 3.29, 24.53], [-1.41, 0.82, 26.59], [-2.88, 3.3, 26.59], [-2.86, 0.01, 27.52], [-1.43, 2.48, 27.52], [-1.45, 4.12, 28.49], [-2.84, 1.64, 28.49], [-2.84, 4.12, 30.3], [-7.12, 0.67, 6.59], [-7.13, 4.15, 8.31], [-0.0, 1.62, 8.27], [-0.0, 0.0, 9.27], [-7.13, 2.48, 9.21], [-7.13, 0.84, 10.19], [-0.0, 3.28, 10.17], [-7.13, 0.82, 12.28], [-0.0, 3.29, 12.28], [-7.13, 0.82, 14.38], [-0.0, 3.29, 14.38], [0.0, 0.0, 15.34], [-7.13, 2.47, 15.34], [-7.13, 4.12, 16.3], [-8.56, 1.65, 16.3], [-7.13, 4.12, 18.4], [-8.56, 1.65, 18.4], [-7.13, 4.12, 20.51], [-8.56, 1.65, 20.51], [0.0, 0.0, 21.46], [-7.13, 2.47, 21.46], [-7.13, 0.82, 22.42], [-0.0, 3.29, 22.42], [-7.13, 0.82, 24.53], [-0.0, 3.29, 24.53], [-7.13, 0.81, 26.63], [-8.55, 3.31, 26.6], [-0.0, 4.94, 27.58], [-7.14, 2.48, 27.56], [-7.12, 4.1, 28.53], [-0.03, 1.64, 28.5], [-1.44, 1.65, 30.29], [-6.41, 0.36, 43.81], [-6.41, 2.84, 43.76], [-4.27, 1.6, 43.13], [-4.27, 4.07, 43.13], [-6.42, 1.6, 41.6], [-6.41, 4.07, 41.6], [-4.28, 0.37, 40.88], [-4.28, 2.84, 40.86], [-6.41, 0.37, 39.4], [-6.42, 2.84, 39.4], [-4.28, 1.6, 38.62], [-4.28, 4.08, 38.62], [-6.41, 1.61, 37.21], [-6.42, 4.07, 37.21], [-4.28, 0.37, 36.42], [-4.27, 2.84, 36.42], [-6.42, 0.37, 34.96], [-6.42, 2.84, 34.97], [-4.27, 1.61, 34.2], [-4.29, 4.07, 34.21], [-6.41, 1.6, 32.72], [-6.43, 4.08, 32.73], [-4.31, 0.37, 32.06], [-4.3, 2.84, 31.99], [-2.13, 0.36, 43.81], [-2.13, 2.84, 43.76], [-8.55, 1.6, 43.13], [-8.55, 4.07, 43.13], [-2.14, 1.6, 41.6], [-2.13, 4.07, 41.6], [-8.56, 0.37, 40.88], [-8.56, 2.84, 40.86], [-2.14, 0.37, 39.4], [-2.14, 2.84, 39.4], [-8.55, 1.6, 38.62], [-8.55, 4.08, 38.62], [-2.14, 1.61, 37.21], [-2.14, 4.07, 37.21], [-8.55, 0.36, 36.42], [-8.56, 2.84, 36.42], [-2.14, 0.36, 34.98], [-2.13, 2.83, 34.96], [-8.54, 1.61, 34.21], [-0.0, 4.07, 34.2], [-2.16, 1.59, 32.74], [-2.12, 4.06, 32.75], [-8.54, 0.35, 32.04], [-8.53, 2.83, 32.0]], "relaxed_positions_A": [[-4.27, 0.67, 6.59], [-4.28, 4.15, 8.31], [-5.71, 1.62, 8.27], [-5.71, 0.0, 9.27], [-4.28, 2.48, 9.21], [-4.28, 0.84, 10.19], [-5.71, 3.28, 10.17], [-4.28, 0.82, 12.28], [-5.71, 3.29, 12.28], [-4.28, 0.82, 14.38], [-5.71, 3.29, 14.38], [-5.71, 0.0, 15.34], [-4.28, 2.47, 15.34], [-4.28, 4.12, 16.3], [-5.71, 1.65, 16.3], [-4.28, 4.12, 18.4], [-5.71, 1.65, 18.4], [-4.28, 4.12, 20.51], [-5.71, 1.65, 20.51], [-5.71, 0.0, 21.46], [-4.28, 2.47, 21.46], [-4.28, 0.82, 22.42], [-5.71, 3.29, 22.42], [-4.28, 0.82, 24.53], [-5.71, 3.29, 24.53], [-4.31, 0.83, 26.63], [-5.71, 3.31, 26.64], [-5.71, 0.01, 27.63], [-4.29, 2.47, 27.6], [-4.25, 4.11, 28.53], [-5.71, 1.69, 28.56], [-6.4, 2.9, 30.38], [-1.42, 0.67, 6.59], [-1.43, 4.15, 8.31], [-2.85, 1.62, 8.27], [-2.85, 0.0, 9.27], [-1.43, 2.48, 9.21], [-1.43, 0.84, 10.19], [-2.85, 3.28, 10.17], [-1.43, 0.82, 12.28], [-2.85, 3.29, 12.28], [-1.43, 0.82, 14.38], [-2.85, 3.29, 14.38], [-2.85, 0.0, 15.34], [-1.43, 2.47, 15.34], [-1.43, 4.12, 16.3], [-2.85, 1.65, 16.3], [-1.43, 4.12, 18.4], [-2.85, 1.65, 18.4], [-1.43, 4.12, 20.51], [-2.85, 1.65, 20.51], [-2.85, 0.0, 21.46], [-1.43, 2.47, 21.46], [-1.43, 0.82, 22.42], [-2.85, 3.29, 22.42], [-1.43, 0.82, 24.53], [-2.85, 3.29, 24.53], [-1.41, 0.82, 26.61], [-2.87, 3.29, 26.61], [-2.86, 0.01, 27.54], [-1.43, 2.48, 27.54], [-1.45, 4.12, 28.52], [-2.84, 1.64, 28.52], [-2.86, 4.08, 30.31], [-7.12, 0.67, 6.59], [-7.13, 4.15, 8.31], [-0.0, 1.62, 8.27], [-0.0, 0.0, 9.27], [-7.13, 2.48, 9.21], [-7.13, 0.84, 10.19], [-0.0, 3.28, 10.17], [-7.13, 0.82, 12.28], [0.0, 3.29, 12.28], [-7.13, 0.82, 14.38], [0.0, 3.29, 14.38], [0.0, 0.0, 15.34], [-7.13, 2.47, 15.34], [-7.13, 4.12, 16.3], [-8.56, 1.65, 16.3], [-7.13, 4.12, 18.4], [-8.56, 1.65, 18.4], [-7.13, 4.12, 20.51], [-8.56, 1.65, 20.51], [0.0, 0.0, 21.46], [-7.13, 2.47, 21.46], [-7.13, 0.82, 22.42], [0.0, 3.29, 22.42], [-7.13, 0.82, 24.53], [0.0, 3.29, 24.53], [-7.13, 0.81, 26.65], [-8.55, 3.31, 26.62], [0.0, 4.94, 27.61], [-7.14, 2.48, 27.59], [-7.13, 4.1, 28.56], [-0.03, 1.65, 28.52], [-1.42, 1.63, 30.3], [-6.42, 0.37, 43.86], [-6.41, 2.84, 43.81], [-4.28, 1.6, 43.19], [-4.28, 4.07, 43.19], [-6.42, 1.6, 41.65], [-6.42, 4.07, 41.65], [-4.28, 0.37, 40.93], [-4.28, 2.84, 40.91], [-6.42, 0.37, 39.45], [-6.42, 2.84, 39.45], [-4.28, 1.6, 38.67], [-4.28, 4.08, 38.67], [-6.42, 1.61, 37.26], [-6.42, 4.07, 37.26], [-4.28, 0.37, 36.46], [-4.28, 2.84, 36.46], [-6.42, 0.37, 35.0], [-6.42, 2.84, 34.99], [-4.27, 1.6, 34.22], [-4.29, 4.08, 34.23], [-6.4, 1.6, 32.73], [-6.44, 4.09, 32.75], [-4.31, 0.38, 32.05], [-4.31, 2.84, 32.01], [-2.14, 0.37, 43.86], [-2.13, 2.84, 43.81], [-8.56, 1.6, 43.19], [-8.56, 4.07, 43.19], [-2.14, 1.6, 41.65], [-2.14, 4.07, 41.65], [-8.56, 0.37, 40.93], [-8.56, 2.84, 40.91], [-2.14, 0.37, 39.45], [-2.14, 2.84, 39.45], [-8.56, 1.6, 38.67], [-8.56, 4.08, 38.67], [-2.14, 1.61, 37.26], [-2.14, 4.07, 37.26], [-8.56, 0.37, 36.46], [-8.56, 2.84, 36.46], [-2.14, 0.36, 35.01], [-2.14, 2.83, 34.96], [-8.55, 1.6, 34.23], [-0.0, 4.07, 34.22], [-2.17, 1.59, 32.75], [-2.11, 4.07, 32.75], [-8.53, 0.36, 32.04], [-8.52, 2.84, 32.02]], "largest_force_eV_per_A": 0.013}, "notes_on_the_results": {"warnings": ["Alone, the slab of AgCoO₂ has states deep in its gap, as a face that isn't fully reconstructed does. Its bare levels, the dipole and the work may therefore be far from a real surface's, and so may the line-up where the crystals hardly bond.", "The joined cell has rearranged, moving an atom of Ag in AgCoO₂ by 2.5 Å, and another search could end elsewhere.", "Alone, the slab of AgCoO₂ has rearranged, moving an atom of Ag by 1.7 Å. Its bare levels are that slab's, and the work is measured against it."]}, "run_times": ["structure search with the learned potential PET-MAD and D3 (144 atoms): 543 s on 16 vCPUs (AMD EPYC).", "r²SCAN+rVV10 potentials and edges of a bulk crystal in our DFT code (8 atoms): 4 s on 16 vCPUs (AMD EPYC).", "HSE06 band edges of a bulk crystal in our DFT code (8 atoms): 9 s on 16 vCPUs (AMD EPYC).", "r²SCAN+rVV10 relaxation of a slab in our DFT code, 5 runs (48 to 144 atoms): 42 to 689 s each on 16 vCPUs (Intel Xeon).", "r²SCAN+rVV10 single point of a slab in our DFT code, 5 runs (48 to 144 atoms): 89 to 1,717 s each on 16 vCPUs (Intel Xeon)."]}